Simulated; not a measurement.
{"capacitor": "A film of polar (Pca2₁) ZrO₂ (001), 8 cation planes thick, at the polar bulk's lattice, between Si-ended CoSi₂(001) electrodes", "model": "It's a periodic stack at 0 K, which starts as one domain with abrupt, coherent interfaces, though the search may move their outermost anions. One slab of the electrode joins the film's top to the next image's bottom, which shorts the capacitor. The cell's area is 26.7 Å², each plane has 2 of the film's cations, and the electrodes are strained onto it. Unless a change is named, the film starts stoichiometric, with each face ending in half of a plane of O, one for each outermost cation. Polarisation is counted from the cubic fluorite's, with every O kept between its two planes of cations.", "method": "Plane-wave PAW DFT in VASP 6.6.1 at 520 eV, with 6 irreducible k-points, Gaussian smearing of 0.15 eV and no spin. For each face the learned potential PET-MAD proposed structures, from a basin-hopping search of the registry and the outermost atoms' places, at one orientation of the electrode. Where it found several low ones, they were ranked by three DFT steps each, in a film of 6 cation planes whose middle was held as in the bulk. The whole stack's atoms and its third cell vector were then relaxed in r²SCAN+rVV10, with PET-MAD proposing the steps. Every other method is a single point on that structure. A barrier is the distance from the Fermi level to the film's band edge, extrapolated to its outermost cations along the straight line of the electrostatic potential at its middle's atoms, whose slope is the field. In a polar (001) fluorite that line is fitted with a tail from each face, which falls to 31% a plane, so its field is the one that the middle would have without the faces' distortions. r²SCAN+rVV10's edges are those of a crystal that repeats the film's middle, on a Γ-centred mesh and without spin–orbit coupling. Each other method's edges are those, moved by its difference from r²SCAN+rVV10 in the bulk. r²SCAN+rVV10, PBEsol, LDA and RPBE, whose gaps are too small, are each self-consistent in the whole stack, as is TASK, whose gap is wider. The values with HSE06's edges keep r²SCAN+rVV10's potential and Fermi level in the stack. Here HSE06 is also self-consistent in the whole stack, electrode included, on a coarser mesh of 2 irreducible k-points. Its difference from r²SCAN+rVV10 on that mesh is added to r²SCAN+rVV10's values on the usual one. A hybrid isn't reliable in metals, so neither HSE06 value is a reference for the other. As a second code, Quantum ESPRESSO 7.5 repeats PBEsol on the same structure and k-points, with PseudoDojo's norm-conserving pseudopotentials at 84 Ry.", "known_errors": "These ideal interfaces miss our marks against measured ones, which are rough, oxidised and full of defects. Our 52 barriers with HSE06's edges are a mean of 0.6 eV (28%) off, counting three that we couldn't calculate as wholly wrong, and their changes between electrodes 0.47 eV (94%), with 71% of signs right. In GaN the Fermi level always came out too near the valence band, by up to 1.2 eV. In our own tests, HSE06 in the whole stack differed from its edges alone by a mean of 0.15 eV, and by up to 0.7 (25%). An electrode twice as thick moved two stacks' barriers by up to 0.07 eV (3%), and Quantum ESPRESSO matched VASP's PBEsol barriers to a mean of 0.01 eV (under 1%). Faces of nearly the same energy can have very different barriers, and the search can miss a lower one. Between HfO₂, Hf₀.₅Zr₀.₅O₂ and ZrO₂ on one electrode, beyond the usual shift between those films, 30% of the barriers differed by over 0.25 eV (14% of their mean), and the worst by 2.5 eV, which can reverse the change on switching. So such a difference may come from the face that was found, and not from the film or electrode.", "numerical_checks": "The relaxation took 6 DFT points, and left a largest force of 0.015 eV/Å. With the faces' tails fitted, r²SCAN+rVV10's voltage across the film, as the top's barrier less the bottom's, is 0.06 V, where a plain line gives -0.03. A single point with spin ended with no moment over 0.05 µB. A finer k-mesh moves PBEsol's barriers by up to 0.013 eV (0.3% of its gap), and the voltage across the film from 0.073 to 0.081 V (by 10%).", "the_film's_bulk": {"lattice": "stress-free", "atoms_in_its_cell": 12, "that_cell's_r²SCAN+rVV10_edges_A": [5.269, 5.059, 5.081], "angles_deg": [90.0, 90.0, 90.0], "gaps_eV": {"r²SCAN+rVV10": 4.39, "PBEsol": 3.83, "LDA": 3.79, "RPBE": 3.93, "TASK": 5.1, "HSE06": 5.53}, "the_polar_phase's_r²SCAN+rVV10_polarisation_across_the_film_uC_per_cm2": 54.3, "its_PBEsol_optical_permittivity": 5.43}, "the_electrodes": {"crystal": "fluorite-type CoSi₂", "face": "Si-ended CoSi₂(001)", "r²SCAN+rVV10_bulk_a_b_c_A": [5.307, 5.307, 5.307], "principal_strains_to_fit_the_film_percent": [-0.7, -4.7], "atomic_planes": 7, "atoms_in_its_first_plane": {"Si": 4}}, "outcome_polarised_upwards": "It stays polar, with 102% of the bulk's polarisation across its middle.", "barriers_at_the_bottom_and_top_eV": {"HSE06's edges on r²SCAN+rVV10's line-up": {"for_electrons": [1.77, 1.82], "for_holes": [3.75, 3.69]}, "r²SCAN+rVV10": {"for_electrons": [1.36, 1.42], "for_holes": [3.02, 2.96]}, "PBEsol": {"for_electrons": [1.12, 1.19], "for_holes": [2.69, 2.62]}, "LDA": {"for_electrons": [1.06, 1.14], "for_holes": [2.71, 2.64]}, "RPBE": {"for_electrons": [1.19, 1.26], "for_holes": [2.73, 2.65]}, "TASK": {"for_electrons": [1.66, 1.76], "for_holes": [3.42, 3.32]}, "HSE06 in the whole stack": {"for_electrons": [1.74, 1.82], "for_holes": [3.78, 3.7]}, "PBEsol in Quantum ESPRESSO": {"for_electrons": [1.12, 1.2], "for_holes": [2.7, 2.62]}}, "upward_field_in_the_film_MV_per_cm": {"r²SCAN+rVV10": 0.3, "PBEsol": 0.4, "LDA": 0.4, "RPBE": 0.4, "TASK": 0.6, "HSE06 in the whole stack": 0.5, "PBEsol in Quantum ESPRESSO": 0.5}, "barriers_on_the_coarser_mesh_eV": {"r²SCAN+rVV10": {"for_electrons": [1.34, 1.47], "for_holes": [3.04, 2.91]}, "HSE06": {"for_electrons": [1.71, 1.88], "for_holes": [3.8, 3.64]}}, "run_times": ["search for an interface's structure with the learned potential PET-MAD, 2 runs (46 atoms): 288 to 318 s each on 32 vCPUs (AMD EPYC).", "first relaxation of a capacitor with the learned potential PET-MAD, 3 runs (58 to 70 atoms): 9 to 24 s each on 8 vCPUs (AMD EPYC, Intel Xeon).", "PBEsol single points of a capacitor, and of a crystal that repeats its film's middle, in Quantum ESPRESSO (70 atoms): 925 s on 32 vCPUs (AMD EPYC)."]}